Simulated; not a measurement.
{"formula": "Fr2PdCl5", "space_group": "P4/mmm", "property": "band gap", "method": {"name": "HSE06, without phonons or spin–orbit coupling", "program": "dft", "known_error": "We have no test on such magnets, and in our tests on 44 magnetic insulators of 3d metals HSE06 missed the measured gap by 0.7 eV on average."}, "notes": ["Whether the gap is direct is judged in the zone of the magnetic cell, which is twice as large as the crystal's primitive cell and folds its bands.", "HSE06 with spin–orbit coupling isn't set up here for magnets.", "Spin–orbit coupling, which is left out, may change this gap.", "The remaining notes are on the crystal's structure and ground state.", "Nearly all the compounds of Fr from which the hull is built are copies of like elements' compounds, so a missing competing phase is likelier than usual.", "r²SCAN+rVV10 can choose the wrong magnetic order, or give one to a crystal that really has none."], "values": {"band_gap_eV": 1.58, "gap_type": "indirect, but nearly direct", "least_direct_gap_eV": 1.6, "band_gap_with_spin_orbit_eV": null, "sizes_of_the_largest_moments_within_atomic_spheres_μB": {"Pd": 0.44}}, "structure": {"cell": {"a": 7.244, "c": 5.091}, "sites": [["Fr", "2e", 0, 0.5, 0.5], ["Pd", "1a", 0, 0, 0], ["Cl", "1b", 0, 0, 0.5], ["Cl", "4j", 0.2287, 0.2287, 0]], "relaxed_in": "r²SCAN+rVV10", "starting_structure": "a guess, made by putting other elements into another crystal's structure, with its cell estimated from like compounds, by learned potentials and a fit to DFT's volumes"}, "ground_state": {"method": "r²SCAN+rVV10", "program": "dft", "energy_above_hull_meV_per_atom": 0, "band_gap_eV": 0.38, "magnetic_order": "antiferromagnetic"}, "run_times": {"this_property": ["HSE06 single point with band energies (16 atoms, 2×2×2 k-mesh, bands at 2 k-points, spin-polarised): 31 s on 32 vCPUs (Intel Xeon)."]}}